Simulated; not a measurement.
{"material": "amorphous Ge₃₀Sb₁₉Si₉Se₄₂", "family": "chalcogenide glasses", "design": {"Ge": 30, "As": 0, "Sb": 19, "Si": 9, "Ga": 0, "chalcogens": {"Se": 100}}, "nominal_atomic_percent": {"Ge": 30, "Sb": 19, "Si": 9, "Se": 42.0}, "method": "One small cell of this glass, which a learned potential quenched from the melt. r²SCAN-D3 in the DFT code relaxed the atoms without spin, in a cell whose volume the potential had set, and HSE06 was run on the result. A gap lies between a cell's highest filled and lowest empty levels at Γ. The gap without tail states leaves about four orbitals per hundred atoms out of each band. The formation energy is from the elements' crystals, with no correction. The quench is many orders of magnitude faster than any real melt's, and the glass has no hydrogen or pores, so a deposited film may be denser or lighter. This composition may crystallise or unmix when it is really melted. In tests r²SCAN-D3 lowered the potential's resting cells by 20 to 75 meV/atom, so the potential's structures are approximate.", "check_against_measurements": "None of these values has been checked against measurements.", "atoms_in_the_cell": {"Ge": 24, "Sb": 16, "Se": 34, "Si": 7}, "shows_crystalline_order": false, "formation_energy_ev_per_atom": -0.096, "r2scan_gap_ev": 0.762, "r2scan_gap_without_tail_states_ev": 1.253, "hse06_gap_ev": 1.033, "hse06_gap_without_tail_states_ev": 1.58, "relaxation": {"converged": true, "steps": 28, "energy_change_ev": -3.654, "largest_force_left_ev_per_angstrom": 0.036}, "structure_from_the_learned_potential": {"cubic_cell_side_angstrom": 13.315, "positions_angstrom": {"Ge": [[6.349, 10.519, 0.932], [0.14, 2.068, 13.02], [8.414, 3.479, 4.052], [13.049, 7.981, 8.443], [3.516, 2.934, 1.112], [10.753, 3.785, 10.999], [5.322, 4.13, 2.531], [10.935, 13.047, 8.755], [8.505, 3.366, 0.2], [10.189, 0.941, 6.664], [1.525, 6.671, 7.272], [1.04, 3.593, 4.414], [1.911, 12.474, 1.763], [8.591, 11.75, 0.521], [3.14, 3.328, 12.004], [8.298, 9.838, 11.543], [9.829, 9.374, 8.47], [10.402, 5.845, 2.442], [6.505, 9.122, 9.761], [10.282, 1.312, 10.71], [12.746, 11.508, 7.869], [3.399, 11.352, 3.509], [12.445, 4.327, 12.835], [5.424, 4.353, 5.984]], "Sb": [[6.464, 9.471, 5.935], [11.705, 9.372, 6.537], [2.194, 4.206, 8.128], [1.633, 1.354, 10.953], [12.9, 2.848, 8.176], [3.76, 9.48, 9.271], [3.892, 8.155, 6.744], [2.023, 12.234, 12.387], [12.551, 11.416, 12.705], [11.876, 2.965, 5.443], [6.996, 0.444, 8.625], [11.312, 5.835, 5.259], [7.06, 7.246, 4.129], [1.348, 1.793, 2.16], [0.779, 6.284, 4.746], [7.806, 0.383, 11.378]], "Se": [[8.788, 12.734, 5.361], [0.653, 10.102, 9.408], [2.783, 2.93, 5.911], [1.989, 5.354, 11.235], [5.025, 1.1, 0.662], [6.079, 2.541, 4.279], [11.501, 0.562, 12.791], [8.887, 11.658, 8.868], [9.413, 10.445, 2.484], [7.795, 8.105, 7.896], [4.677, 5.936, 4.122], [4.682, 10.168, 12.499], [0.922, 13.152, 6.879], [8.512, 0.511, 1.895], [10.868, 7.451, 0.549], [13.163, 9.304, 2.883], [11.033, 3.678, 1.45], [8.775, 4.905, 11.656], [5.674, 6.973, 10.606], [7.759, 5.004, 1.973], [8.568, 2.331, 7.832], [11.524, 4.88, 9.0], [5.248, 9.852, 3.016], [2.319, 10.001, 5.482], [0.781, 5.836, 1.477], [4.031, 11.947, 8.484], [10.269, 8.668, 10.719], [5.323, 3.473, 11.008], [4.191, 6.723, 0.709], [0.978, 8.598, 12.606], [7.944, 5.338, 5.74], [7.491, 8.302, 0.226], [4.213, 13.026, 5.004], [11.994, 12.946, 3.431]], "Si": [[5.408, 8.0, 12.583], [13.057, 11.445, 2.0], [2.108, 6.655, 13.078], [6.422, 2.243, 12.573], [2.876, 11.993, 6.521], [9.739, 12.526, 3.302], [13.012, 7.884, 1.068]]}}, "structure_relaxed_by_dft": {"cubic_cell_side_angstrom": 13.315, "positions_angstrom": {"Ge": [[6.693, 10.18, 0.905], [12.986, 2.645, 13.261], [8.303, 3.153, 3.662], [13.236, 8.004, 8.367], [3.541, 2.921, 0.97], [10.521, 4.0, 11.129], [5.138, 3.998, 2.553], [11.006, 12.825, 9.101], [8.17, 3.034, 13.003], [9.456, 0.536, 7.398], [1.916, 6.577, 7.42], [0.993, 3.766, 4.488], [1.939, 12.83, 1.879], [8.849, 11.558, 0.663], [2.983, 3.382, 11.916], [8.857, 9.664, 11.287], [10.028, 8.981, 8.327], [10.409, 6.545, 2.965], [6.905, 8.822, 9.702], [10.125, 1.396, 11.025], [12.796, 11.378, 7.878], [3.313, 11.107, 3.474], [11.855, 4.913, 13.132], [5.546, 4.327, 5.835]], "Sb": [[6.979, 9.361, 5.287], [11.776, 9.333, 6.38], [2.042, 3.911, 8.101], [1.062, 1.667, 11.254], [12.596, 3.022, 8.041], [4.357, 9.535, 9.245], [4.508, 8.216, 6.671], [1.709, 12.457, 12.498], [12.196, 11.752, 12.902], [11.775, 3.393, 5.268], [7.061, 1.059, 8.378], [11.716, 6.276, 5.388], [7.655, 7.013, 3.53], [1.237, 2.156, 2.141], [1.269, 6.462, 4.824], [7.642, 0.199, 11.077]], "Se": [[8.483, 12.8, 5.481], [0.705, 10.063, 9.442], [2.626, 2.735, 5.899], [1.816, 5.43, 11.279], [4.805, 0.947, 0.416], [5.827, 2.381, 4.186], [11.204, 0.874, 13.281], [9.164, 11.122, 9.065], [9.549, 10.35, 2.814], [7.961, 7.874, 7.682], [4.524, 5.768, 4.047], [4.878, 10.094, 12.526], [0.957, 12.887, 6.702], [8.17, 0.214, 2.053], [11.018, 7.843, 0.909], [0.215, 9.665, 2.971], [10.755, 4.339, 1.985], [8.252, 4.64, 11.147], [5.591, 6.861, 10.493], [7.326, 4.486, 1.66], [8.895, 2.834, 7.606], [11.541, 5.061, 9.164], [5.426, 9.675, 2.954], [2.519, 9.73, 5.927], [0.924, 6.124, 1.669], [4.238, 12.079, 8.576], [10.561, 8.051, 10.439], [4.882, 3.057, 10.54], [4.189, 6.731, 0.664], [1.038, 8.716, 12.651], [8.092, 5.17, 5.316], [7.536, 7.945, 0.181], [4.241, 12.8, 4.997], [11.816, 13.125, 3.596]], "Si": [[5.493, 7.887, 12.495], [13.033, 11.82, 2.096], [2.095, 6.731, 13.107], [6.158, 2.041, 12.182], [3.039, 11.883, 6.662], [9.585, 12.505, 3.505], [13.215, 8.175, 1.274]]}}, "run_times": ["a learned potential's quench at 0.5 K/ps in LAMMPS, 4 melts to a run, 4 runs (400 atoms): 5,969 to 9,394 s each on 4 vCPUs (AMD EPYC).", "a learned potential's quench of 6 small cells in LAMMPS (81 atoms): 335 s on 4 vCPUs (AMD EPYC).", "r²SCAN-D3 relaxation, 6 runs (78 to 84 atoms): 112 to 411 s each on 16 vCPUs (AMD EPYC, Intel Xeon).", "r²SCAN-D3 single point, 6 runs (78 to 84 atoms): 11 to 18 s each on 16 vCPUs (AMD EPYC).", "HSE06 single point, 6 runs (78 to 84 atoms): 24 to 44 s each on 16 vCPUs (AMD EPYC)."]}